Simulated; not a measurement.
{"material": "Pnma Ni₃B(010) on R-3m MgAl₂Se₄(0001)", "family": "metals on semiconductors and insulators", "design": {"substrate": "MgAl2Se4", "film": "Ni3B", "fit": 1}, "method": "One abrupt interface between two stoichiometric slabs in vacuum, at 0 K, with the film strained to the substrate. Each crystal was relaxed beforehand in r²SCAN+rVV10 in VASP. The learned potential PET-MAD ranked its faces and endings, and with D3 chose the arrangement, and but for a ferromagnet set the film's thinning and inner displacements and each slab's far face, which DFT holds as they are. r²SCAN+rVV10 in our DFT code (PAW, 480 eV, dipole correction) relaxed up to 6 Å on each side of the interface, and the same atoms of each slab alone, for up to three pairs of endings. The values are those of the pair with the highest work of separation less what its two cuts cost in the potential. Band edges are those of the unstrained bulk crystals in HSE06, plus any spin–orbit shift from r²SCAN in VASP, lined up by the atoms' potentials in each slab's middle, and followed to the interface along any field there.", "check_against_measurements": {"summary": "The barriers were compared with published measurements on 249 pairs, whatever face was measured and with a pair's two barriers related by its measured gap, and were 0.45 eV off for electrons and 0.53 for holes (root mean square), with the largest misses on wide gaps. Their differences between two substrates under one metal beat predicting none, though for electrons only narrowly without the gaps of over 5 eV, but those between two metals on one substrate didn't: they were 0.44 eV off against 0.38, though 70% of those measured at 0.2 eV or more had the right sign. The works were compared with those of 62 pairs, mostly from liquid drops on ceramics or glass and then raised by 28% (the median by which the solid metals' calculated surface energies exceed their liquids' measured surface tensions), and were 0.76 J/m² too high on average, most of all on nitrides, SiC and diamond, and their differences were worse than predicting none (1.04 against 0.54 J/m²). The dipole is unchecked. Where two metals' barriers were calculated to differ by 0.65 eV or more, the measured difference was typically a third of that, so a ranking of metals is the calculation's, and may not hold in real contacts. The 25 electron barriers that were calculated at 0.6 eV or less, with 1.5 eV or more for holes, were 0.5 eV too low on average. About a fifth of the library was added after this comparison: most of its magnets, ordered alloys and semimetals, every crystal of over 24 atoms, and those with Pr, Nd or a noble gas. Eleven electron barriers with those metals, seven of them Cr's, were then 0.77 eV off, or 0.43 without Cr on BN, which was 2.2 eV too low. Three more were stopped unfinished.", "properties": {"electron barrier": {"bar": "missed, with an error in a change of substrate of 0.63 eV, against a bar of 0.40 and 1.31 for predicting no change", "least_change_taken_as_resolved": "0.65 eV"}, "hole barrier": {"bar": "missed, with an error in a change of substrate of 0.80 eV, against a bar of 0.40 and 1.71 for predicting no change", "least_change_taken_as_resolved": "0.8 eV"}}, "failed": {"a barrier's change between two metals on one substrate": "an error of 0.44 eV, against a bar of 0.40 and 0.38 for predicting no change", "work of separation": "an error in a change of 1.04 J/m², against a bar of 0.45 and 0.54 for predicting no change"}}, "known_limit": "Against measurements of liquid metals on crystals with a gap, this method's works of separation did worse than predicting no change. They are those of ideal, clean faces, and can be many times the measured ones, above all on diamond, SiC and nitrides. Where a line on other endings gives only their values, their warnings weren't printed. Such an ending may have a field, charge in its bands, next to no gap or rearranged atoms, as about half of those in a test of junctions did. Our DFT code often warns that a k-mesh, which is shifted off Γ, lacks the crystal's symmetry. For 107 bulk crystals with that warning, the HSE06 gaps were within 0.1 eV of VASP's. Its effect on the slabs is untested.", "warnings": ["Nothing tests whether the two crystals would react, or whether this interface could be grown. Other faces, endings or oxygen contents can give very different values."], "substrate": {"formula": "MgAl2Se4", "space_group": "R-3m", "lattice_lengths_A": [3.874, 3.874, 38.571], "face": "(0001)", "cells_in_the_ending": 1, "outer_planes_before_relaxing": "Se, Al at 1.1 Å", "hse06_gap_eV": 1.96, "spin_orbit_coupling_included": true, "bare_ionisation_energy_eV": 5.38, "bare_electron_affinity_eV": 3.42}, "film": {"formula": "Ni3B", "space_group": "Pnma", "lattice_lengths_A": [5.139, 6.54, 4.328], "face": "(010)", "cells_in_the_ending": 1, "outer_planes_before_relaxing": "Ni₂, Ni₂B₂ at 1.2 Å, Ni₂ at 2.5 Å", "bare_work_function_eV": 4.38}, "fit": "4 cells of Ni₃B(010) on 7 of MgAl₂Se₄(0001), with [102] along [41-50], in 91.0 Å² and 226 atoms; the film is strained by +2.6% and −0.3% in the plane and −0.9% along its normal", "values": {"electron_barrier_eV": 0.34, "hole_barrier_eV": 1.62, "work_of_separation_J_per_m2": 1.09, "shortest_distance_across_A": 2.27, "interface_dipole_eV": 0.62}, "standard_errors": {}, "definitions": {"electron_barrier_eV": "The substrate's conduction edge less the Fermi level.", "hole_barrier_eV": "The Fermi level less the substrate's valence edge.", "work_of_separation_J_per_m2": "The energy to part the interface into two relaxed slabs, with the film still strained.", "shortest_distance_across_A": "The shortest distance between an atom of the substrate and one of the film.", "interface_dipole_eV": "How far joining raises the film's levels against the substrate's, from where a common vacuum level puts them."}, "search": ["the learned potential PET-MAD, with D3's dispersion, relaxed 48 placings of 3 pairs of endings, and has a work of separation of 1.24 J/m² for this one", "MgAl₂Se₄ ends, before relaxing and in one cell of its face, in Se, Al at 1.1 Å", "Ni₃B ends, before relaxing and in one cell of its face, in Ni₂, Ni₂B₂ at 1.2 Å, Ni₂ at 2.5 Å"], "other_endings": ["in the same DFT with Ni₃B ending in Ni₂, Ni₂ at 0.8 Å, Ni₂B₂ at 2.0 Å, which ranks 0.15 J/m² behind: electron barrier 0.62 eV, hole barrier 1.34 eV, dipole +0.85 eV and work of separation 1.12 J/m²", "in the same DFT with Ni₃B ending in Ni₂B₂, Ni₂ at 1.2 Å, Ni₂ at 2.0 Å, which ranks 0.63 J/m² behind: electron barrier 0.49 eV, hole barrier 1.47 eV, dipole +1.22 eV and work of separation 0.64 J/m²"], "bonding": "shortest distance across 2.27 Å (Ni–Se, the film's atom first); contacts within 1.17 times their covalent radii and 0.7 Å of both atoms' shortest: Ni–Se 8.8 per nm² at 2.27–2.55 Å", "structure": {"cell_A": [[-1.937, 10.065, 0.0], [-7.748, -6.71, 0.0], [0.0, 0.0, 50.4]], "symbols": "Se Al Se Mg Se Al Se Se Al Se Mg Se Al Se Se Al Se Mg Se Al Se Se Al Se Mg Se Al Se Se Al Se Mg Se Al Se Se Al Se Mg Se Al Se Se Al Se Mg Se Al Se Se Al Se Mg Se Al Se Se Al Se Mg Se Al Se Se Al Se Mg Se Al Se Se Al Se Mg Se Al Se Se Al Se Mg Se Al Se Se Al Se Mg Se Al Se Se Al Se Mg Se Al Se Ni Ni Ni Ni B B Ni Ni Ni Ni Ni Ni B B Ni Ni Ni Ni Ni Ni B B Ni Ni Ni Ni Ni Ni B B Ni Ni Ni Ni Ni Ni B B Ni Ni Ni Ni Ni Ni B B Ni Ni Ni Ni Ni Ni B B Ni Ni Ni Ni Ni Ni B B Ni Ni Ni Ni Ni Ni B B Ni Ni Ni Ni Ni Ni B B Ni Ni Ni Ni Ni Ni B B Ni Ni Ni Ni Ni Ni B B Ni Ni Ni Ni Ni Ni B B Ni Ni Ni Ni Ni Ni B B Ni Ni Ni Ni Ni Ni B B Ni Ni Ni Ni Ni Ni B B Ni Ni", "substrate_atoms": 98, "positions_from_the_learned_potential_A": [[-3.87, -2.25, 6.99], [-5.81, -1.13, 8.05], [-5.81, -1.12, 10.33], [-3.87, -2.24, 11.76], [-3.87, -0.0, 13.2], [-5.81, -3.36, 15.48], [-3.87, -2.24, 16.53], [-3.87, -0.0, 19.85], [-3.87, -2.24, 20.9], [-3.87, -2.24, 23.19], [-5.81, -3.36, 24.62], [-5.82, -1.1, 26.14], [-5.88, -1.12, 28.43], [-5.85, -3.39, 29.35], [-5.81, 1.1, 6.99], [-7.75, 2.22, 8.05], [-7.75, 2.24, 10.33], [-5.81, 1.12, 11.76], [-5.81, 3.36, 13.2], [-7.75, 0.0, 15.48], [-5.81, 1.12, 16.53], [-5.81, 3.36, 19.85], [-5.81, 1.12, 20.9], [-5.81, 1.12, 23.19], [-7.75, -0.0, 24.62], [-7.74, 2.23, 26.07], [-7.8, 2.19, 28.35], [-7.86, -0.0, 29.48], [-1.93, 1.1, 6.99], [-3.87, 2.22, 8.05], [-3.87, 2.24, 10.33], [-1.94, 1.12, 11.76], [-1.94, 3.36, 13.2], [-3.87, 0.0, 15.48], [-1.94, 1.12, 16.53], [-1.94, 3.36, 19.85], [-1.94, 1.12, 20.9], [-1.94, 1.12, 23.19], [-3.87, -0.0, 24.62], [-3.87, 2.23, 26.06], [-3.85, 2.22, 28.33], [-3.84, 0.01, 29.42], [-3.87, 4.46, 6.99], [-5.81, 5.58, 8.05], [-5.81, 5.59, 10.33], [-3.87, 4.47, 11.76], [-3.87, 6.71, 13.2], [-5.81, 3.36, 15.48], [-3.87, 4.47, 16.53], [-3.87, 6.71, 19.85], [-3.87, 4.47, 20.9], [-3.87, 4.47, 23.19], [-5.81, 3.36, 24.62], [-5.82, 5.6, 26.03], [-5.84, 5.57, 28.3], [-5.8, 3.34, 29.32], [-7.74, 4.46, 6.99], [-7.75, -4.49, 8.05], [-7.75, -4.47, 10.33], [-7.75, 4.47, 11.76], [-5.81, -3.36, 13.2], [-0.0, 0.0, 15.48], [-7.75, 4.47, 16.53], [-5.81, -3.36, 19.85], [-7.75, 4.47, 20.9], [-7.75, 4.47, 23.19], [0.0, 0.0, 24.62], [-7.75, -4.49, 26.05], [-7.74, -4.55, 28.33], [-9.61, 3.33, 29.52], [-7.74, -2.25, 6.99], [-1.93, 5.58, 8.05], [-1.94, 5.59, 10.33], [-7.75, -2.24, 11.76], [-7.75, -0.0, 13.2], [-1.94, 3.36, 15.48], [-7.75, -2.24, 16.53], [-7.75, -0.0, 19.85], [-7.75, -2.24, 20.9], [-7.75, -2.24, 23.19], [-1.94, 3.36, 24.62], [-1.94, 5.58, 26.03], [-1.91, 5.57, 28.3], [-1.91, 3.33, 29.33], [-1.93, 7.81, 6.99], [-1.93, -1.13, 8.05], [-1.94, -1.12, 10.33], [-1.94, 7.83, 11.76], [-0.0, -0.0, 13.2], [-3.87, 6.71, 15.48], [-1.94, 7.83, 16.53], [-0.0, -0.0, 19.85], [-1.94, 7.83, 20.9], [-1.94, 7.83, 23.19], [-3.87, 6.71, 24.62], [-1.93, -1.11, 26.11], [-1.86, -1.12, 28.39], [-3.9, 6.66, 29.29], [-4.62, 1.83, 43.41], [-3.17, 4.07, 43.41], [-3.68, -0.44, 42.36], [-2.37, 1.96, 42.36], [-4.64, 3.43, 42.27], [-1.59, 3.81, 42.27], [-3.19, 4.12, 41.05], [-4.57, 1.8, 41.05], [-2.59, 0.58, 40.31], [-1.2, 2.89, 40.31], [-2.13, 5.17, 39.07], [-3.37, 2.69, 39.07], [-1.14, 1.25, 39.09], [-4.21, 0.88, 39.08], [-1.2, 2.89, 37.87], [-2.59, 0.59, 37.87], [-4.58, 1.8, 37.07], [-3.19, 4.11, 37.07], [-3.65, -0.48, 35.87], [-2.4, 2.0, 35.86], [-4.65, 3.45, 35.86], [-1.57, 3.81, 35.85], [-3.19, 4.11, 34.64], [-4.58, 1.8, 34.64], [-2.6, 0.56, 33.86], [-1.21, 2.89, 33.86], [-2.1, 5.13, 32.62], [-3.42, 2.72, 32.62], [-1.18, 1.26, 32.66], [-4.23, 0.91, 32.72], [-1.23, 2.91, 31.5], [-2.66, 0.61, 31.49], [-8.49, -1.53, 43.41], [-7.04, 0.71, 43.41], [-7.56, -3.8, 42.36], [-6.25, -1.39, 42.36], [-8.52, 0.07, 42.27], [-5.46, 0.46, 42.27], [-7.06, 0.76, 41.05], [-8.44, -1.56, 41.05], [-6.47, -2.77, 40.31], [-5.08, -0.46, 40.31], [-6.01, 1.82, 39.07], [-7.25, -0.66, 39.07], [-5.01, -2.11, 39.09], [-8.08, -2.47, 39.08], [-5.07, -0.46, 37.87], [-6.46, -2.77, 37.87], [-8.46, -1.55, 37.07], [-7.06, 0.75, 37.07], [-7.52, -3.83, 35.86], [-6.28, -1.35, 35.87], [-8.51, 0.09, 35.85], [-5.44, 0.45, 35.86], [-7.06, 0.76, 34.64], [-8.45, -1.56, 34.64], [-6.46, -2.77, 33.86], [-5.09, -0.47, 33.86], [-6.01, 1.79, 32.61], [-7.24, -0.64, 32.6], [-4.99, -2.09, 32.68], [-8.06, -2.48, 32.66], [-4.99, -0.46, 31.48], [-6.42, -2.77, 31.5], [-3.65, 8.54, 43.41], [-0.27, 0.71, 43.41], [-2.71, 6.27, 42.36], [-9.15, 1.96, 42.36], [-1.74, 0.07, 42.27], [-8.37, 3.81, 42.27], [-0.28, 0.76, 41.05], [-3.6, 8.51, 41.05], [-1.62, 7.29, 40.31], [-7.98, 2.89, 40.31], [-6.97, -4.89, 39.07], [-2.4, 9.4, 39.07], [-7.92, 1.25, 39.09], [-3.24, 7.59, 39.08], [-7.98, 2.89, 37.87], [-1.62, 7.3, 37.87], [-3.61, 8.51, 37.07], [-0.28, 0.75, 37.07], [-2.68, 6.23, 35.86], [-9.18, 2.0, 35.86], [-1.74, 0.09, 35.86], [-8.36, 3.81, 35.85], [-0.29, 0.75, 34.64], [-3.6, 8.5, 34.64], [-1.61, 7.28, 33.85], [-8.0, 2.9, 33.85], [-6.99, -4.91, 32.62], [-2.45, 9.42, 32.59], [-7.91, 1.28, 32.67], [-3.18, 7.57, 32.66], [-8.03, 2.93, 31.45], [-1.53, 7.27, 31.46], [-7.53, 5.18, 43.41], [-4.14, -2.64, 43.41], [-6.59, 2.91, 42.36], [-5.28, 5.32, 42.36], [-5.61, -3.28, 42.27], [-4.49, 7.17, 42.27], [-4.16, -2.59, 41.05], [-7.47, 5.15, 41.05], [-5.5, 3.94, 40.31], [-4.11, 6.25, 40.31], [-3.1, -1.54, 39.07], [-6.28, 6.05, 39.07], [-4.04, 4.6, 39.09], [-7.12, 4.24, 39.08], [-4.1, 6.25, 37.87], [-5.5, 3.94, 37.87], [-7.49, 5.16, 37.07], [-4.16, -2.6, 37.07], [-6.56, 2.88, 35.86], [-5.31, 5.36, 35.86], [-5.61, -3.26, 35.85], [-4.47, 7.16, 35.86], [-4.15, -2.6, 34.64], [-7.49, 5.15, 34.64], [-5.52, 3.94, 33.86], [-4.11, 6.24, 33.86], [-3.04, -1.6, 32.61], [-6.3, 6.07, 32.61], [-4.05, 4.61, 32.68], [-7.14, 4.25, 32.67], [-4.06, 6.24, 31.52], [-5.53, 3.94, 31.51]], "relaxed_positions_A": [[-3.87, -2.25, 6.99], [-5.81, -1.13, 8.05], [-5.81, -1.12, 10.33], [-3.87, -2.24, 11.76], [-3.87, 0.0, 13.2], [-5.81, -3.36, 15.48], [-3.87, -2.24, 16.53], [-3.87, 0.0, 19.85], [-3.87, -2.24, 20.9], [-3.87, -2.24, 23.19], [-5.81, -3.36, 24.62], [-5.81, -1.09, 26.16], [-5.86, -1.1, 28.47], [-5.85, -3.38, 29.35], [-5.81, 1.1, 6.99], [-7.75, 2.22, 8.05], [-7.75, 2.24, 10.33], [-5.81, 1.12, 11.76], [-5.81, 3.36, 13.2], [-7.75, 0.0, 15.48], [-5.81, 1.12, 16.53], [-5.81, 3.36, 19.85], [-5.81, 1.12, 20.9], [-5.81, 1.12, 23.19], [-7.75, 0.0, 24.62], [-7.74, 2.23, 26.05], [-7.79, 2.19, 28.34], [-7.88, 0.02, 29.47], [-1.93, 1.1, 6.99], [-3.87, 2.22, 8.05], [-3.87, 2.24, 10.33], [-1.94, 1.12, 11.76], [-1.94, 3.36, 13.2], [-3.87, 0.0, 15.48], [-1.94, 1.12, 16.53], [-1.94, 3.36, 19.85], [-1.94, 1.12, 20.9], [-1.94, 1.12, 23.19], [-3.87, 0.0, 24.62], [-3.87, 2.24, 26.05], [-3.85, 2.22, 28.33], [-3.8, 0.01, 29.45], [-3.87, 4.46, 6.99], [-5.81, 5.58, 8.05], [-5.81, 5.59, 10.33], [-3.87, 4.47, 11.76], [-3.87, 6.71, 13.2], [-5.81, 3.36, 15.48], [-3.87, 4.47, 16.53], [-3.87, 6.71, 19.85], [-3.87, 4.47, 20.9], [-3.87, 4.47, 23.19], [-5.81, 3.36, 24.62], [-5.82, 5.6, 26.02], [-5.84, 5.58, 28.3], [-5.81, 3.34, 29.31], [-7.74, 4.46, 6.99], [-7.75, -4.49, 8.05], [-7.75, -4.47, 10.33], [-7.75, 4.47, 11.76], [-5.81, -3.36, 13.2], [0.0, 0.0, 15.48], [-7.75, 4.47, 16.53], [-5.81, -3.36, 19.85], [-7.75, 4.47, 20.9], [-7.75, 4.47, 23.19], [0.0, 0.0, 24.62], [-7.74, -4.49, 26.03], [-7.74, -4.54, 28.32], [-9.6, 3.34, 29.5], [-7.74, -2.25, 6.99], [-1.93, 5.58, 8.05], [-1.94, 5.59, 10.33], [-7.75, -2.24, 11.76], [-7.75, 0.0, 13.2], [-1.94, 3.36, 15.48], [-7.75, -2.24, 16.53], [-7.75, 0.0, 19.85], [-7.75, -2.24, 20.9], [-7.75, -2.24, 23.19], [-1.94, 3.36, 24.62], [-1.94, 5.58, 26.02], [-1.91, 5.57, 28.29], [-1.9, 3.33, 29.33], [-1.93, 7.81, 6.99], [-1.93, -1.13, 8.05], [-1.94, -1.12, 10.33], [-1.94, 7.83, 11.76], [0.0, 0.0, 13.2], [-3.87, 6.71, 15.48], [-1.94, 7.83, 16.53], [0.0, 0.0, 19.85], [-1.94, 7.83, 20.9], [-1.94, 7.83, 23.19], [-3.87, 6.71, 24.62], [-1.93, -1.11, 26.1], [-1.86, -1.12, 28.39], [-3.89, 6.66, 29.28], [-4.63, 1.83, 43.44], [-3.18, 4.07, 43.44], [-3.69, -0.44, 42.39], [-2.38, 1.96, 42.39], [-4.65, 3.43, 42.29], [-1.6, 3.82, 42.29], [-3.19, 4.12, 41.08], [-4.58, 1.8, 41.08], [-2.6, 0.59, 40.33], [-1.21, 2.89, 40.33], [-2.14, 5.18, 39.09], [-3.38, 2.69, 39.09], [-1.14, 1.25, 39.11], [-4.22, 0.88, 39.11], [-1.2, 2.89, 37.89], [-2.6, 0.59, 37.89], [-4.59, 1.8, 37.1], [-3.19, 4.11, 37.1], [-3.66, -0.49, 35.88], [-2.43, 2.0, 35.88], [-4.66, 3.44, 35.88], [-1.58, 3.82, 35.87], [-3.21, 4.1, 34.66], [-4.61, 1.8, 34.66], [-2.62, 0.59, 33.88], [-1.2, 2.89, 33.87], [-2.1, 5.12, 32.64], [-3.43, 2.73, 32.64], [-1.17, 1.26, 32.66], [-4.24, 0.9, 32.7], [-1.25, 2.91, 31.51], [-2.66, 0.6, 31.51], [-8.5, -1.53, 43.44], [-7.05, 0.71, 43.44], [-7.56, -3.79, 42.39], [-6.26, -1.39, 42.39], [-8.53, 0.07, 42.29], [-5.47, 0.46, 42.29], [-7.07, 0.76, 41.08], [-8.45, -1.55, 41.08], [-6.47, -2.77, 40.33], [-5.08, -0.46, 40.33], [-6.01, 1.82, 39.09], [-7.25, -0.66, 39.09], [-5.02, -2.11, 39.11], [-8.09, -2.47, 39.11], [-5.08, -0.46, 37.89], [-6.47, -2.77, 37.89], [-8.46, -1.55, 37.1], [-7.07, 0.75, 37.1], [-7.54, -3.84, 35.88], [-6.3, -1.36, 35.89], [-8.52, 0.09, 35.87], [-5.45, 0.45, 35.88], [-7.06, 0.74, 34.65], [-8.46, -1.55, 34.65], [-6.48, -2.76, 33.88], [-5.08, -0.48, 33.86], [-6.0, 1.79, 32.61], [-7.22, -0.64, 32.6], [-4.98, -2.11, 32.69], [-8.05, -2.47, 32.66], [-4.97, -0.5, 31.47], [-6.42, -2.8, 31.52], [-3.66, 8.54, 43.44], [-0.27, 0.71, 43.44], [-2.72, 6.27, 42.39], [-9.16, 1.96, 42.39], [-1.75, 0.07, 42.29], [-8.37, 3.82, 42.29], [-0.29, 0.76, 41.08], [-3.61, 8.51, 41.08], [-1.63, 7.3, 40.33], [-7.99, 2.89, 40.33], [-6.98, -4.89, 39.09], [-2.41, 9.4, 39.09], [-7.92, 1.25, 39.11], [-3.25, 7.59, 39.11], [-7.98, 2.89, 37.89], [-1.63, 7.3, 37.89], [-3.62, 8.51, 37.1], [-0.29, 0.75, 37.1], [-2.69, 6.22, 35.88], [-9.2, 2.0, 35.88], [-1.75, 0.09, 35.88], [-8.36, 3.81, 35.88], [-0.3, 0.74, 34.65], [-3.62, 8.51, 34.66], [-1.62, 7.3, 33.88], [-7.99, 2.89, 33.87], [-6.99, -4.92, 32.63], [-2.45, 9.43, 32.61], [-7.9, 1.26, 32.68], [-3.18, 7.58, 32.66], [-8.03, 2.92, 31.47], [-1.54, 7.26, 31.49], [-7.53, 5.18, 43.44], [-4.15, -2.64, 43.44], [-6.6, 2.92, 42.39], [-5.29, 5.32, 42.39], [-5.62, -3.28, 42.29], [-4.5, 7.17, 42.29], [-4.16, -2.59, 41.08], [-7.48, 5.16, 41.08], [-5.51, 3.94, 40.33], [-4.12, 6.25, 40.33], [-3.11, -1.53, 39.09], [-6.28, 6.05, 39.09], [-4.05, 4.61, 39.11], [-7.12, 4.24, 39.11], [-4.11, 6.25, 37.89], [-5.5, 3.94, 37.89], [-7.5, 5.16, 37.1], [-4.16, -2.6, 37.1], [-6.57, 2.87, 35.88], [-5.33, 5.35, 35.88], [-5.62, -3.27, 35.88], [-4.48, 7.17, 35.88], [-4.16, -2.61, 34.65], [-7.52, 5.16, 34.65], [-5.53, 3.95, 33.87], [-4.1, 6.24, 33.87], [-3.04, -1.6, 32.62], [-6.28, 6.06, 32.63], [-4.06, 4.61, 32.68], [-7.15, 4.26, 32.67], [-4.06, 6.24, 31.51], [-5.54, 3.92, 31.51]], "largest_force_eV_per_A": 0.023}, "run_times": ["structure search with the learned potential PET-MAD and D3 (226 atoms): 451 s on 16 vCPUs (AMD EPYC).", "r²SCAN+rVV10 potentials and edges of a bulk crystal in our DFT code (7 atoms): 10 s on 16 vCPUs (AMD EPYC).", "HSE06 band edges of a bulk crystal in our DFT code (7 atoms): 10 s on 16 vCPUs (AMD EPYC).", "r²SCAN+rVV10 relaxation of a slab in our DFT code, 7 runs (98 to 226 atoms): 99 to 1,124 s each on 16 vCPUs (AMD EPYC, Intel Xeon).", "r²SCAN+rVV10 single point of a slab in our DFT code, 3 runs (226 atoms): 513 to 840 s each on 60 vCPUs (AMD EPYC).", "r²SCAN+rVV10 single point of a slab in our DFT code, 4 runs (98 to 128 atoms): 124 to 647 s each on 16 vCPUs (AMD EPYC, Intel Xeon)."]}